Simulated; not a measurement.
{"formula": "FeAt3O9", "space_group": "P6_3", "property": "magnetic ground state among collinear orders", "method": {"name": "r²SCAN", "program": "dft", "known_error": "On insulators without a U in our tests, it told rightly whether a magnet has a net moment or is an antiferromagnet in 124 of 135, missed measured ordered moments by 0.4 μB on average, and gave an order to 9 of 22 that really have none."}, "notes": ["The moments are spins alone, and a site's is that within a sphere whose radius is about 0.4 of its atom's shortest bond.", "A label such as O2 counts that element's sites, in the structure's order.", "The values with spin–orbit coupling rest on a further run, with no atom moved and the spins started along c. All the others leave it out.", "Nearly all the compounds of At from which the hull is built are copies of like elements' compounds, so a missing competing phase is likelier than usual.", "Spin–orbit coupling, left out unless a result names it, is strong in At. In our r²SCAN tests it raised four astatides' formation energies by 0.2 eV per At atom, lowered KAtF₄'s by as much, and narrowed the astatides' gaps by up to 0.9 eV.", "With spin–orbit coupling a gap in r²SCAN is usually too narrow, so it needn't be nearer the real one than the gap without."], "caution": "Some of these results are doubtful; see the notes after them.", "values": {"magnetic_order": "antiferromagnetic", "kind_of_order_is_decided_in_this_method": true, "net_moment_μB_per_formula_unit": 0.0, "site_moments_μB": {"Fe": [3.89, -3.89], "O2": [0.09, -0.09], "O3": [0.08, -0.08]}, "with_spin_orbit": {"sizes_of_spin_moments_μB": {"Fe": 3.87}}, "without_it_on_the_same_k_points": {"sizes_of_spin_moments_μB": {"Fe": 3.89}}, "list_of_orders": [{"order": "the ground state's order (spins opposed in none of the Fe–Fe pairs at 5.14 Å and all at 5.83 Å)", "energy_meV_per_magnetic_atom": -12.2}, {"order": "spins opposed in all of the Fe–Fe pairs at 5.14 Å and half at 5.83 Å", "energy_meV_per_magnetic_atom": -12.0}, {"order": "spins opposed in none of the Fe–Fe pairs at 5.14 Å and 2/3 at 5.83 Å", "energy_meV_per_magnetic_atom": -9.9}, {"order": "spins opposed in none of the Fe–Fe pairs at 5.14 Å and 1/3 at 5.83 Å", "energy_meV_per_magnetic_atom": -5.8}, {"order": "parallel spins", "energy_meV_per_magnetic_atom": 0}]}, "structure": {"cell": {"a": 9.064, "c": 5.136}, "sites": [["Fe", "2b", "1/3", "2/3", 0], ["At", "6c", 0.0315, 0.3416, 0.4238], ["O", "6c", 0.0862, 0.2277, 0.1513], ["O", "6c", 0.1228, 0.5638, 0.2202], ["O", "6c", 0.1924, 0.7254, 0.7663]], "relaxed_in": "r²SCAN", "starting_structure": "a guess, made by putting other elements into another crystal's structure, with its cell estimated from like compounds, by learned potentials and a fit to DFT's volumes"}, "ground_state": {"method": "r²SCAN", "program": "dft", "energy_above_hull_meV_per_atom": 7}, "notes_on_the_results": {"notes": ["By their coarse meshes of k-points, the list's energies can be several meV off.", "Spins are parallel out to 5.14 Å, and opposed in all of the Fe–Fe pairs at 5.83 Å. The spins form alternating (100) layers, 2.6 to 5.2 Å apart.", "This is the lowest state found from six collinear starts. The list's distances and energies, per Fe, are from rougher runs with fewer k-points, on the structure relaxed from parallel spins. With the full k-points, and relaxed only where that promised a gain, this state lies 12.2 meV per Fe below parallel spins. Relaxing this order promised next to no gain, so its structure is the one to which the parallel start relaxed. The list leaves out the state without moments, which lies at +1786.", "The ground state's band edges weren't searched for again with spin–orbit coupling, so its gap with that may be too wide.", "Without a U, the gap in r²SCAN of a compound with moments on an open d shell can be several times too narrow."]}}